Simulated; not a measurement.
{"material": "perovskite AgNbO₃, stress-free", "wanted": "its energy against competing phases", "series": ["perovskite ANbO₃, stress-free: A changes", "perovskite AgMO₃, stress-free: M changes"], "method": "Plane-wave PAW DFT in VASP 6.6.1 (a patched build, r10 and r13), at 0 K and without spin, in a neutral periodic cell, Ag₄Nb₄O₁₂. It has a cutoff of 600 eV, mostly the GW potentials, a correction for Pulay stress, and 16 k-points, moved a quarter of a step off Γ. The learned potential PET-MAD searched for distortions from 34 shaken starts, and PBEsol relaxed its lowest 3 minima and went on from the lowest. Each functional relaxed the atoms and the lattice itself, and went on downhill wherever a vibration at Γ was unstable, alone or with a strain, whose stiffness was taken from the learned potential. So only distortions with this cell's period were tried. PBEsol then relaxed the cell again from forms in which some or all of its oppositely polarised chains of octahedra were made parallel, and from the forms into which a field of 1 MV/cm, in any functional, had switched it while storing under a quarter of its work. The forms that the field gave in r²SCAN+rVV10 were also relaxed in their own functional. None ended in another form of this phase that was clearly lower. Each other phase has its own search and relaxations, in a cell and on a k-mesh of its own. The ilmenite-type, 4H hexagonal and defect-pyrochlore cells had no test of their vibrations in DFT. Since the functionals then had different forms of the defect-pyrochlore cell, r²SCAN+rVV10, PBEsol and the LDA each relaxed another functional's form too. HSE06's energies are for the r²SCAN+rVV10 structures, as PBEsol's on a fine k-mesh plus the hybrid's change from it on a coarse one.", "definitions": "A formula unit is that of the undoped host, AgNbO₃, with its share of any added or missing atoms. Energies have no zero-point or thermal part, and no surfaces. A cell's framework is the bonds of the cations on Nb's sites, up to 1.3 times each one's mean length. The cell counts as its phase while it keeps most of the ideal framework's bonds, gains few others, and keeps roughly its shape, so it may be tilted, distorted, or rebuilt around a dopant. Coordinations are Hoppe's effective ones.", "known_errors": ["These energies have no check against measurements for such oxides.", "In four cases, finer k-meshes moved these energies by up to 1.5 meV per formula unit (6% of that difference), and HSE06's by up to 4 meV (1% of that one).", "The learned potential slightly favours polar forms. Of the first 135 cells that were searched again from another seed, two ended lower, by 1 and 4 meV per formula unit. "], "doubts": ["Some of these results are doubtful; see the notes after them."], "the ilmenite-type phase's energy over the perovskite one's, in meV per formula unit": {"r²SCAN+rVV10": 49.6, "PBEsol": -52.3, "LDA": 15.2, "HSE06": -116.6, "methods_agree_on_the_sign": "no"}, "the 4H hexagonal phase's energy over the perovskite one's, in meV per formula unit": {"r²SCAN+rVV10": 509.7, "PBEsol": 273.6, "LDA": 352.4, "HSE06": 275.6, "methods_agree_on_the_sign": "yes"}, "the defect-pyrochlore phase's energy over the perovskite one's, in meV per formula unit": {"r²SCAN+rVV10": 369.0, "PBEsol": 182.7, "LDA": 250.8, "HSE06": 127.8, "methods_agree_on_the_sign": "yes"}, "each_phase_in_r²SCAN+rVV10": {"perovskite": {"space_group": "P2_1/c", "a_b_c_A": [3.911, 3.911, 3.958], "volume_per_formula_unit_A3": 60.52, "mean_bond_A_and_coordination": {"Ag": [2.596, 8.0], "Nb": [1.971, 5.5]}, "framework's_bonds": {"ideal": 24, "lost": 0, "new": 0}, "largest_shift_from_an_ideal_site_A": 0.38, "HSE06_gap_eV": 3.07}, "ilmenite-type": {"space_group": "R-3", "a_b_c_A": [5.349, 5.349, 16.084], "volume_per_formula_unit_A3": 66.43, "mean_bond_A_and_coordination": {"Ag": [2.448, 5.7], "Nb": [1.971, 5.4]}, "framework's_bonds": {"ideal": 12, "lost": 0, "new": 0}, "largest_shift_from_an_ideal_site_A": 0.09, "HSE06_gap_eV": 4.01}, "4H hexagonal": {"space_group": "Ama2", "a_b_c_A": [5.686, 5.847, 9.722], "volume_per_formula_unit_A3": 70.6, "mean_bond_A_and_coordination": {"Ag": [2.248, 3.2], "Nb": [1.989, 5.9]}, "framework's_bonds": {"ideal": 24, "lost": 0, "new": 0}, "largest_shift_from_an_ideal_site_A": 2.43, "HSE06_gap_eV": 2.05}, "defect-pyrochlore": {"space_group": "P1", "a_b_c_A": [10.789, 10.832, 9.758], "volume_per_formula_unit_A3": 71.15, "mean_bond_A_and_coordination": {"Ag": [2.47, 4.1], "Nb": [1.934, 5.2]}, "framework's_bonds": {"ideal": 24, "lost": 2, "new": 0}, "largest_shift_from_an_ideal_site_A": 0.67, "HSE06_gap_eV": 2.6}}, "notes_on_the_results": {"doubts": ["The defect-pyrochlore cell ends in another form in r²SCAN+rVV10 than in PBEsol and the LDA, so their values are for different structures, in which some distances differ by about 1.2 Å or more, even at one volume.", "The defect-pyrochlore cell is partly rebuilt, since in PBEsol and the LDA its framework has 2 bonds that the ideal phase lacks.", "The functionals end in different forms of the defect-pyrochlore cell, whose framework's bonds number 22 in r²SCAN+rVV10, 25 in PBEsol and 25 in the LDA."]}, "run_times": ["a search with the learned potential PET-MAD, 4 runs (10 to 20 atoms): 32 to 161 s each on 16 vCPUs (AMD EPYC, Intel Xeon).", "PBEsol relaxation in VASP, 51 runs (10 to 20 atoms): 98 to 1,248 s each on 16 vCPUs (AMD EPYC, Intel Xeon).", "PBEsol forces on displaced atoms in VASP, 2 runs (20 atoms): 1,045 to 1,264 s each on 16 vCPUs (AMD EPYC, Intel Xeon).", "r²SCAN+rVV10 relaxation in VASP, 9 runs (10 to 20 atoms): 482 to 1,273 s each on 16 vCPUs (AMD EPYC, Intel Xeon).", "PBEsol permittivity and Born charges by perturbation theory in VASP, 2 runs (20 atoms): 1,042 to 1,066 s each on 16 vCPUs (AMD EPYC).", "r²SCAN+rVV10 forces on displaced atoms in VASP, 3 runs (20 atoms): 577 to 1,070 s each on 16 vCPUs (AMD EPYC).", "LDA relaxation in VASP, 6 runs (10 to 20 atoms): 78 to 1,228 s each on 16 vCPUs (AMD EPYC, Intel Xeon).", "LDA forces on displaced atoms in VASP, 2 runs (20 atoms): 198 to 903 s each on 16 vCPUs (AMD EPYC).", "r²SCAN+rVV10 relaxation under constant forces in VASP, 3 runs (20 atoms): 1,203 to 1,440 s each on 16 vCPUs (AMD EPYC, Intel Xeon).", "PBEsol relaxation under constant forces in VASP (20 atoms): 864 s on 16 vCPUs (AMD EPYC).", "LDA permittivity and Born charges by perturbation theory in VASP (20 atoms): 1,058 s on 16 vCPUs (AMD EPYC).", "LDA relaxation under constant forces in VASP (20 atoms): 1,195 s on 16 vCPUs (AMD EPYC).", "r²SCAN+rVV10 levels on a fine mesh in VASP (20 atoms): 382 s on 16 vCPUs (AMD EPYC).", "PBEsol levels on a fine mesh in VASP, 5 runs (10 to 20 atoms): 64 to 364 s each on 16 vCPUs (AMD EPYC).", "LDA levels on a fine mesh in VASP (20 atoms): 350 s on 16 vCPUs (AMD EPYC).", "HSE06 single point in VASP, 4 runs (10 to 20 atoms): 455 to 868 s each on 32 vCPUs (AMD EPYC, Intel Xeon).", "dielectric-dependent hybrid single point in VASP (20 atoms): 527 s on 32 vCPUs (AMD EPYC)."]}